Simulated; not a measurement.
{"formula": "BaZr3O4F6", "space_group": "Fm-3m", "property": "orbital make-up of the electronic states", "method": {"name": "r²SCAN, with Löwdin's projections of the states", "program": "our DFT code", "known_error": "In our tests on 61 crystals, our DFT code and VASP agreed within 0.05 eV on a centre and 1 point on a share nine times in ten, but another choice of orbitals often changes a share by 10 to 60% of itself, and typically moves a centre by 0.1 eV, or by 0.3 for an early metal's d and 0.7 for a metal's p."}, "notes": ["Our DFT code projects the states on free atoms' orbitals, made orthogonal by Löwdin's method, and our own script averages over energy, so counts and shares are approximate.", "A shell's centre is the mean energy of the middle 80% of its filled states, over all its element's atoms, and its marks are the means around their 10% and 90% points. Its count includes its share of the bonds, so a formally empty shell has one too.", "What a shell has below the lowest energy that is counted, as in the 2s bands of N, O and F, is left out, so its count can be short.", "Energies are from the valence-band top, and states are counted down to −12 eV, or −17 for Ba 5p. A shell may have gaps between its marks, so its centre is a mean and needn't be a level. Weight in a distant band can pull a mark far out, and the centre too.", "The shares of the highest filled and the lowest empty state are means over any states that are degenerate with them. Those within 0.3 eV can differ, since a flatter band nearby can outweigh that state.", "The rest of the states lies in shells that aren't named, such as most elements' outer s, or in no orbital, as between the atoms. Most metals' empty p shells aren't projected on, so their neighbours' counts and shares take in part of that weight.", "The empty d shell of Ba is projected on for the shares, and not for the counts.", "The d shell of Ba is wide enough to take in part of the neighbours' states, so its weight in the filled states can be too high.", "These states are calculated without spin–orbit coupling, which would split Ba 5p.", "The remaining notes are on the crystal's structure and ground state.", "The gap in r²SCAN is typically 20 to 30% too narrow, by our tests."], "structure": {"cell": {"a": 11.033}, "sites": [["Ba", "8c", 0.25, 0.25, 0.25], ["Zr", "24e", 0.2791, 0, 0], ["O", "32f", 0.3864, 0.3864, 0.3864], ["F", "48h", 0, 0.1645, 0.1645]], "relaxed_in": "r²SCAN", "starting_structure": "a guess, made by putting other elements into another crystal's structure, and relaxing or resizing it with learned potentials"}, "values": {"filled_shells": {"Ba 5p": {"electrons_per_atom": 5.9, "centre_eV": -9.6, "lower_mark_eV": -9.7, "upper_mark_eV": -7.8}, "Zr 4d": {"electrons_per_atom": 1.6, "centre_eV": -3.6, "lower_mark_eV": -4.9, "upper_mark_eV": -1.3}, "O 2p": {"electrons_per_atom": 5.0, "centre_eV": -1.87, "lower_mark_eV": -4.0, "upper_mark_eV": -0.6}, "F 2p": {"electrons_per_atom": 5.6, "centre_eV": -3.39, "lower_mark_eV": -4.8, "upper_mark_eV": -2.0}}, "shares_within_0.3_eV_of_the_valence_band_top_percent": {"O 2p": 91, "Ba 5d": 4, "F 2p": 1, "the rest": 4}, "shares_within_0.3_eV_of_the_conduction_band_bottom_percent": {"Zr 4d": 87, "O 2p": 6, "F 2p": 3, "Ba 5d": 1, "the rest": 2}, "shares_of_the_highest_filled_state_percent": {"O 2p": 90, "Ba 5d": 5, "F 2p": 1, "the rest": 4}, "shares_of_the_lowest_empty_state_percent": {"Zr 4d": 96, "F 2p": 3, "the rest": 1}}, "ground_state": {"method": "r²SCAN", "program": "our DFT code", "energy_above_hull_meV_per_atom": 0, "magnetic_order": "none"}, "notes_on_the_results": {"notes": ["The highest energy at which Ba 5p holds most of the states is −9.54 eV, and the next band begins 4.20 eV above that."]}, "run_times": {"this_property": ["Our DFT code, r²SCAN single point with density of states, 2 runs (28 atoms, 4×4×4 k-mesh, 9×9×9 k-mesh for the density of states): 15 to 17 s each on 16 vCPUs (AMD EPYC).", "Of these, the runs added for the analysis of the shells (methods run: r²SCAN) used 4.0 vCPU-minutes.", "Of these, the runs added for the analysis of the band edges (methods run: r²SCAN) used 4.5 vCPU-minutes.", "A calculation may also rest on runs that weren't added for it."]}}